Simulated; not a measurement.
{"material": "Fd-3m NdMg₂(100) on P-4m2 AlInAs₂(100) [zincblende (110)]", "family": "metals on semiconductors and insulators", "design": {"substrate": "AlInAs2", "film": "NdMg2", "fit": 1}, "method": "One abrupt interface between two stoichiometric slabs in vacuum, at 0 K, with the film strained to the substrate. Indices are on the axes of each space group's standard setting. Each crystal was relaxed beforehand in r²SCAN+rVV10 in VASP. The learned potential PET-MAD ranked its faces and endings, and with D3 chose the arrangement, and but for magnetic metals and some other magnets set the film's thinning and inner displacements and each slab's far face, which DFT holds as they are. r²SCAN+rVV10 in our DFT code (PAW, 480 eV, dipole correction) relaxed up to 6 Å on each side of the interface, and the same atoms of each slab alone, for up to three pairs of endings. The values are those of the pair with the highest work of separation less the cost of its two cuts, which is the potential's less what the bare slabs gain in DFT. Band edges are those of the unstrained bulk crystals in HSE06, plus any spin–orbit shift from r²SCAN in VASP, lined up by the atoms' potentials in each slab's middle, and followed to the interface along any field there.", "check_against_measurements": {"summary": "The barriers were compared with published measurements on 249 pairs, whatever face was measured and with a pair's two barriers related by its measured gap, and were 0.45 eV off for electrons and 0.53 for holes (root mean square), with the largest misses on wide gaps. Their differences between two substrates under one metal beat predicting none, though for electrons only narrowly without the gaps of over 5 eV, but those between two metals on one substrate didn't: they were 0.44 eV off against 0.38, though 70% of those measured at 0.2 eV or more had the right sign. The works were compared with those of 62 pairs, mostly from liquid drops on ceramics or glass and then raised by 28% (the median by which the solid metals' calculated surface energies exceed their liquids' measured surface tensions), and were 0.76 J/m² too high on average, most of all on nitrides, SiC and diamond, and their differences were worse than predicting none (1.04 against 0.54 J/m²). The dipole is unchecked. Where two metals' barriers were calculated to differ by 0.65 eV or more, the measured difference was typically a third of that, so a ranking of metals is the calculation's, and may not hold in real contacts. The 25 electron barriers that were calculated at 0.6 eV or less, with 1.5 eV or more for holes, were 0.5 eV too low on average. About a fifth of the library was added after this comparison: most of its magnets, ordered alloys and semimetals, every crystal of over 24 atoms, and those with Pr, Nd or a noble gas. Eleven electron barriers with those metals, seven of them Cr's, were then 0.77 eV off, or 0.43 without Cr on BN, which was 2.2 eV too low. Three more were stopped unfinished.", "properties": {"electron barrier": {"bar": "missed, with an error in a change of substrate of 0.63 eV, against a bar of 0.40 and 1.31 for predicting no change", "least_change_taken_as_resolved": "0.65 eV"}, "hole barrier": {"bar": "missed, with an error in a change of substrate of 0.80 eV, against a bar of 0.40 and 1.71 for predicting no change", "least_change_taken_as_resolved": "0.8 eV"}}, "failed": {"a barrier's change between two metals on one substrate": "an error of 0.44 eV, against a bar of 0.40 and 0.38 for predicting no change", "work of separation": "an error in a change of 1.04 J/m², against a bar of 0.45 and 0.54 for predicting no change"}}, "known_limit": "Against measurements of liquid metals on crystals with a gap, this method's works of separation did worse than predicting no change. They are those of ideal, clean faces, and can be many times the measured ones, above all on diamond, SiC and nitrides.", "warnings": ["Under this face, AlInAs₂'s ordered cell has planes with unlike shares of In and Al, where a random alloy's are alike. So its bare levels and the values belong to this ordering and ending, and needn't be the alloy's.", "The 4f electrons of Nd are held in the core, as for a trivalent atom, by pslibrary's PAW files with an added f projector that was set by agreement with VASP.", "AlInAs₂ is a small ordered cell, which stands for a crystal whose mixed atoms are usually disordered. Its gap and band edges may differ from a random one's by a few tenths of an eV.", "Nothing tests how far the two crystals would react in time, or whether this interface could be grown. Other faces, endings or oxygen contents can give very different values."], "caution": "Some of these results are doubtful; see the notes after them.", "substrate": {"formula": "AlInAs2", "space_group": "P-4m2", "lattice_lengths_A": [4.14, 4.14, 5.898], "face": "(100)", "cells_in_the_ending": 1, "outer_planes_before_relaxing": "InAs, AlAs at 2.1 Å", "on_the_relaxed_bare_face": "each element's outermost atom lies at a depth of 0.0 Å for As, 0.7 Å for In and 2.2 Å for Al", "hse06_gap_eV": 1.4, "r2scan_rvv10_gap_without_spin_orbit_coupling_eV": 1.22, "spin_orbit_coupling_included": true, "bare_ionisation_energy_eV": 5.33, "bare_electron_affinity_eV": 3.93}, "film": {"formula": "NdMg2", "space_group": "Fd-3m", "lattice_lengths_A": [8.653, 8.653, 8.653], "face": "(100)", "cells_in_the_ending": 1, "outer_planes_before_relaxing": "Nd, Mg₂ at 1.1 Å, Nd at 2.2 Å", "on_the_relaxed_bare_face": "each element's outermost atom lies at a depth of 0.0 Å for Nd and 0.7 Å for Mg", "note": "The lattice lengths are the unstrained crystal's, and the bare levels the strained film's.", "bare_work_function_eV": 3.02}, "fit": "2 cells of NdMg₂(100) on 3 of AlInAs₂(100), with [011] along [001], in 73.3 Å² and 108 atoms; the film is strained by +1.5% and −3.6% in the plane and +0.7% along its normal", "values": {"electron_barrier_eV": 0.47, "hole_barrier_eV": 0.93, "work_of_separation_J_per_m2": 2.19, "shortest_distance_across_A": 2.66, "interface_dipole_eV": -1.37}, "standard_errors": {}, "definitions": {"electron_barrier_eV": "The substrate's conduction edge less the Fermi level.", "hole_barrier_eV": "The Fermi level less the substrate's valence edge.", "work_of_separation_J_per_m2": "The energy to part the interface into two relaxed slabs, with the film still strained.", "shortest_distance_across_A": "The shortest distance between an atom of the substrate and one of the film.", "interface_dipole_eV": "How far joining raises the film's levels against the substrate's, from where a common vacuum level puts them."}, "search": ["the learned potential PET-MAD, with D3's dispersion, relaxed 64 placings of 6 pairs of endings, and has a work of separation of 2.24 J/m² for this one", "AlInAs₂ ends, before relaxing and in one cell of its face, in InAs, AlAs at 2.1 Å", "NdMg₂ ends, before relaxing and in one cell of its face, in Nd, Mg₂ at 1.1 Å, Nd at 2.2 Å", "AlInAs₂'s indices are on its ordered cell's axes, and its (100) is the (110) face of its parent zincblende", "the potential has no spin, and was given La in place of Nd"], "other_endings": ["in the same DFT with AlInAs₂ ending in AlAs, InAs at 2.1 Å, which ranks 0.25 J/m² behind: electron barrier 0.50 eV, hole barrier 0.90 eV, dipole −1.52 eV and work of separation 1.93 J/m², with a bare ionisation energy of 5.45 eV for AlInAs₂ and Mg–As nearest across (its joined cell's furthest atom, of As, moved 2.10 Å; less sure, for a rearranged joined cell)", "in the same DFT with AlInAs₂ ending in AlAs, InAs at 2.1 Å and NdMg₂ ending in Mg, Nd at 1.1 Å, Mg₂ at 2.2 Å (the cut goes through a plane of Mg₂, and leaves it partly filled, with Mg), which ranks 0.39 J/m² behind: electron barrier 0.42 eV, hole barrier 0.98 eV, dipole −1.25 eV and work of separation 1.86 J/m², with a bare ionisation energy of 5.45 eV for AlInAs₂, a bare work function of 3.22 eV for NdMg₂ and Mg–As nearest across (its joined cell's furthest atom, of Mg, moved 2.63 Å; less sure, for a rearranged joined cell and the start of a reaction or of mixing)"], "bonding": "shortest distance across 2.66 Å (Mg–As, the film's atom first); contacts within 1.17 times their covalent radii and 0.7 Å of both atoms' shortest: Mg–As 8.2 per nm² at 2.66–2.81 Å, Nd–As 12.3 per nm² at 2.85–3.35 Å, Mg–In 8.2 per nm² at 2.86–3.24 Å, Nd–Al 2.7 per nm² at 3.14–3.44 Å, Nd–In 8.2 per nm² at 3.19–3.55 Å", "structure": {"cell_A": [[0.0, 5.898, 0.0], [-12.419, 0.0, 0.0], [0.0, 0.0, 50.4]], "symbols": "Al As In As Al As In As Al As In As Al As In As Al As In As Al As In As Al As In As Al As In As Al As In As Al As In As Al As In As Al As In As Al As In As Al As In As Al As In As Al As In As Al As In As Al As In As Mg Mg Nd Mg Mg Nd Mg Mg Nd Mg Mg Nd Mg Mg Nd Mg Mg Nd Mg Mg Nd Mg Mg Nd Mg Mg Nd Mg Mg Nd Mg Mg Nd Mg Mg Nd", "substrate_atoms": 72, "positions_from_the_learned_potential_A": [[-6.21, 2.56, 7.89], [-8.28, 1.47, 7.15], [-8.28, 0.03, 9.38], [-6.21, 4.32, 9.56], [-6.21, 2.93, 11.6], [-8.28, 1.58, 11.55], [-8.28, 0.0, 13.64], [-6.21, 4.3, 13.64], [-6.21, 2.95, 15.71], [-8.28, 1.6, 15.71], [-8.28, 0.0, 17.78], [-6.21, 4.3, 17.78], [-6.21, 2.95, 19.85], [-8.28, 1.6, 19.85], [-8.28, 0.0, 21.92], [-6.21, 4.3, 21.92], [-6.21, 2.95, 23.99], [-8.28, 1.6, 23.99], [-8.29, 5.81, 25.97], [-6.17, 4.31, 26.03], [-6.34, 3.05, 28.14], [-8.29, 1.41, 28.12], [-7.49, 5.07, 29.69], [-5.16, 2.97, 31.26], [-2.07, 2.56, 7.89], [-4.14, 1.47, 7.15], [-4.14, 0.03, 9.38], [-2.07, 4.32, 9.56], [-2.07, 2.93, 11.6], [-4.14, 1.58, 11.55], [-4.14, 0.0, 13.64], [-2.07, 4.3, 13.64], [-2.07, 2.95, 15.71], [-4.14, 1.6, 15.71], [-4.14, 0.0, 17.78], [-2.07, 4.3, 17.78], [-2.07, 2.95, 19.85], [-4.14, 1.6, 19.85], [-4.14, 0.0, 21.92], [-2.07, 4.3, 21.92], [-2.07, 2.95, 23.99], [-4.14, 1.6, 23.99], [-4.15, 0.11, 26.14], [-2.09, 4.38, 25.99], [-2.07, 3.23, 28.1], [-4.14, 1.76, 28.22], [-4.92, 0.37, 30.4], [-2.02, 4.74, 30.09], [-10.35, 2.56, 7.89], [-0.0, 1.47, 7.15], [-12.42, 0.03, 9.38], [-10.35, 4.32, 9.56], [-10.35, 2.93, 11.6], [-0.0, 1.58, 11.55], [0.0, 0.0, 13.64], [-10.35, 4.3, 13.64], [-10.35, 2.95, 15.71], [0.0, 1.6, 15.71], [0.0, 0.0, 17.78], [-10.35, 4.3, 17.78], [-10.35, 2.95, 19.85], [0.0, 1.6, 19.85], [0.0, 0.0, 21.92], [-10.35, 4.3, 21.92], [-10.35, 2.95, 23.99], [0.0, 1.6, 23.99], [-12.4, 0.01, 26.08], [-10.36, 4.25, 26.14], [-10.4, 2.83, 28.2], [-0.09, 1.55, 28.2], [-11.24, 0.55, 30.4], [-10.85, 3.4, 30.61], [-1.8, 0.5, 43.25], [-1.8, 3.44, 43.25], [-4.91, 1.97, 42.28], [-0.23, 4.92, 41.16], [-3.38, 4.92, 41.16], [-1.81, 1.97, 40.09], [-4.91, 3.44, 38.98], [-4.91, 0.5, 38.98], [-1.8, 4.92, 37.92], [-3.36, 1.97, 36.78], [-0.25, 1.97, 36.76], [-4.88, 4.99, 35.66], [-1.76, 0.4, 34.5], [-1.76, 3.37, 34.54], [-4.87, 1.67, 33.77], [-0.29, 4.77, 32.22], [-3.43, 4.68, 32.38], [-1.98, 1.76, 30.86], [-8.01, 0.5, 43.25], [-8.01, 3.44, 43.25], [-11.12, 1.97, 42.28], [-6.44, 4.92, 41.16], [-9.59, 4.92, 41.16], [-8.02, 1.97, 40.09], [-11.12, 3.44, 38.98], [-11.12, 0.5, 38.98], [-8.01, 4.92, 37.92], [-9.56, 1.97, 36.78], [-6.46, 1.97, 36.76], [-11.14, 4.91, 35.64], [-8.05, 0.48, 34.59], [-8.08, 3.43, 34.6], [-11.12, 1.96, 33.38], [-6.47, 4.88, 32.54], [-9.47, 5.01, 32.28], [-8.04, 2.12, 31.01]], "relaxed_positions_A": [[-6.21, 2.56, 7.89], [-8.28, 1.47, 7.15], [-8.28, 0.03, 9.38], [-6.21, 4.32, 9.56], [-6.21, 2.93, 11.6], [-8.28, 1.58, 11.55], [-8.28, 0.0, 13.64], [-6.21, 4.3, 13.64], [-6.21, 2.95, 15.71], [-8.28, 1.6, 15.71], [-8.28, 0.0, 17.78], [-6.21, 4.3, 17.78], [-6.21, 2.95, 19.85], [-8.28, 1.6, 19.85], [-8.28, 0.0, 21.92], [-6.21, 4.3, 21.92], [-6.21, 2.95, 23.99], [-8.28, 1.6, 23.99], [-8.26, 5.84, 26.01], [-6.17, 4.3, 26.06], [-6.28, 3.08, 28.23], [-8.28, 1.49, 28.13], [-7.62, 5.09, 29.68], [-5.23, 3.04, 31.04], [-2.07, 2.56, 7.89], [-4.14, 1.47, 7.15], [-4.14, 0.03, 9.38], [-2.07, 4.32, 9.56], [-2.07, 2.93, 11.6], [-4.14, 1.58, 11.55], [-4.14, 0.0, 13.64], [-2.07, 4.3, 13.64], [-2.07, 2.95, 15.71], [-4.14, 1.6, 15.71], [-4.14, 0.0, 17.78], [-2.07, 4.3, 17.78], [-2.07, 2.95, 19.85], [-4.14, 1.6, 19.85], [-4.14, 0.0, 21.92], [-2.07, 4.3, 21.92], [-2.07, 2.95, 23.99], [-4.14, 1.6, 23.99], [-4.15, 0.09, 26.14], [-2.09, 4.38, 25.96], [-2.04, 3.21, 28.06], [-4.12, 1.74, 28.19], [-4.97, 0.3, 30.33], [-1.98, 4.68, 30.04], [-10.35, 2.56, 7.89], [-0.0, 1.47, 7.15], [-12.42, 0.03, 9.38], [-10.35, 4.32, 9.56], [-10.35, 2.93, 11.6], [-0.0, 1.58, 11.55], [0.0, 0.0, 13.64], [-10.35, 4.3, 13.64], [-10.35, 2.95, 15.71], [0.0, 1.6, 15.71], [0.0, 0.0, 17.78], [-10.35, 4.3, 17.78], [-10.35, 2.95, 19.85], [0.0, 1.6, 19.85], [0.0, 0.0, 21.92], [-10.35, 4.3, 21.92], [-10.35, 2.95, 23.99], [0.0, 1.6, 23.99], [-12.41, 0.01, 26.08], [-10.35, 4.27, 26.12], [-10.41, 2.87, 28.18], [-0.08, 1.56, 28.18], [-11.28, 0.56, 30.41], [-10.84, 3.46, 30.59], [-1.83, 0.44, 43.19], [-1.82, 3.38, 43.19], [-4.93, 1.91, 42.22], [-0.26, 4.86, 41.1], [-3.4, 4.86, 41.1], [-1.83, 1.91, 40.03], [-4.93, 3.38, 38.92], [-4.93, 0.44, 38.92], [-1.82, 4.86, 37.86], [-3.38, 1.91, 36.72], [-0.27, 1.91, 36.71], [-4.91, 4.86, 35.67], [-1.78, 0.4, 34.46], [-1.8, 3.34, 34.5], [-4.88, 1.76, 33.57], [-0.31, 4.77, 32.2], [-3.45, 4.68, 32.32], [-2.04, 1.72, 30.82], [-8.04, 0.44, 43.19], [-8.03, 3.38, 43.19], [-11.14, 1.91, 42.22], [-6.46, 4.86, 41.1], [-9.61, 4.86, 41.1], [-8.04, 1.91, 40.03], [-11.14, 3.38, 38.92], [-11.14, 0.44, 38.92], [-8.03, 4.86, 37.86], [-9.59, 1.91, 36.72], [-6.48, 1.91, 36.71], [-11.15, 4.85, 35.62], [-8.07, 0.48, 34.54], [-8.09, 3.41, 34.57], [-11.15, 2.0, 33.26], [-6.48, 4.87, 32.52], [-9.52, 5.03, 32.3], [-8.07, 2.12, 31.01]], "largest_force_eV_per_A": 0.034}, "notes_on_the_results": {"warnings": ["The joined cell has rearranged, moving an atom of As in AlInAs₂ by 1.8 Å, and another search could end elsewhere.", "The crystals have begun to react or mix, and the values include that. These atoms have lost at least half of their shortest bonds to their own crystal, and are bonded to the other: 1 In of AlInAs₂ (from As to Mg) and 1 As of AlInAs₂ (from In to Mg)."]}, "run_times": ["structure search with the learned potential PET-MAD and D3 (108 atoms): 229 s on 16 vCPUs (AMD EPYC).", "r²SCAN+rVV10 potentials and edges of a bulk crystal in our DFT code (4 atoms): 4 s on 16 vCPUs (AMD EPYC).", "HSE06 band edges of a bulk crystal in our DFT code (4 atoms): 7 s on 16 vCPUs (AMD EPYC).", "r²SCAN+rVV10 relaxation of a slab in our DFT code, 7 runs (36 to 108 atoms): 59 to 1,105 s each on 16 vCPUs (AMD EPYC, Intel Xeon).", "r²SCAN+rVV10 single point of a slab in our DFT code, 7 runs (36 to 108 atoms): 89 to 392 s each on 16 vCPUs (AMD EPYC, Intel Xeon)."]}